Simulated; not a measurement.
{"title": "AsHC(CH₃)₃* → AsH* + H* + CH₂C(CH₃)₂(g), at two bonded surface atoms (Al–AsHC(CH₃)₃ and As–H) on AlAs(110)", "sort": "β-hydride elimination", "series": [{"series": "β-hydride elimination, as the crystal changes (reaction: AsHC(CH₃)₃* → AsH* + H* + CH₂C(CH₃)₂(g); face: (110); cover of the other sites: none; site: two bonded surface atoms; other atom's group: H)", "what_changes": "the crystal", "here": "AlAs, at two bonded surface atoms (Al–AsHC(CH₃)₃ and As–H)"}, {"series": "β-hydride elimination, as the reaction changes (crystal: AlAs; face: (110); cover of the other sites: none; site: two bonded surface atoms; other atom's group: H)", "what_changes": "the reaction", "here": "AsHC(CH₃)₃* → AsH* + H* + CH₂C(CH₃)₂(g), at two bonded surface atoms (Al–AsHC(CH₃)₃ and As–H)"}], "method": "The structures were to be converged with r²SCAN+rVV10 on a slab, in the DFT code, after any search for them with a learned potential.", "no_result": "It reacted in another way first. Nor did the potential find a product that holds together.", "run_times": ["relaxations with the learned potential PET-MAD and D3(BJ) (88 atoms): 57 s on 8 vCPUs (AMD EPYC).", "search for the step's paths with the learned potential PET-MAD and D3(BJ) (88 atoms): 2,269 s on 16 vCPUs (AMD EPYC).", "r²SCAN+rVV10 relaxation, with the learned potential PET-MAD choosing the steps (88 atoms): 80 s on 16 vCPUs (AMD EPYC).", "r²SCAN+rVV10 single point, with a search for lower electronic states (88 atoms): 196 s on 16 vCPUs (Intel Xeon).", "r²SCAN+rVV10 search for saddles and their ends in the DFT code, with the learned potential PET-MAD choosing the steps (88 atoms): 13,904 s on 16 vCPUs (Intel Xeon).", "search for the lowest product with the learned potential PET-MAD and D3(BJ) (88 atoms): 194 s on 16 vCPUs (AMD EPYC)."]}